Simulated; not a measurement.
{"material": "P-4m2 InGaP₂(100) [zincblende (110)] on Fm-3m PbS(100)", "family": "junctions of semiconductors and insulators", "design": {"substrate": "PbS", "film": "InGaP2", "fit": 1}, "method": "One abrupt interface between two stoichiometric slabs in vacuum, at 0 K, with the film strained to the substrate. Indices are on the axes of each space group's standard setting. Each crystal was relaxed beforehand in r²SCAN+rVV10 in VASP. The learned potential PET-MAD ranked its faces and endings, and with D3 chose the arrangement, and but for magnetic metals and some other magnets set the film's thinning and inner displacements and each slab's far face, which DFT holds as they are. r²SCAN+rVV10 in our DFT code (PAW, 480 eV, dipole correction) relaxed up to 6 Å on each side of the interface, and the same atoms of each slab alone, for up to three pairs of endings. The values are those of the pair with the highest work of separation less the cost of its two cuts, which is the potential's less what the bare slabs gain in DFT. Band edges are those of the unstrained bulk crystals in HSE06, plus any spin–orbit shift, lined up by the atoms' potentials in each slab's middle, and followed to the interface along any field there. The spin–orbit shifts of PbS are HSE06's own, on that build. They're how far the whole zone's edges move, against the mean potential, when the coupling is turned on. The spin–orbit shifts of InGaP₂ are from r²SCAN in VASP.", "check_against_measurements": {"summary": "The valence offsets were compared with published measurements on 103 pairs, whatever face was measured, and the conduction offsets on 40, many of them derived from measured gaps. They were 0.91 and 0.93 eV off (root mean square). Half of the valence offsets were within 0.38 eV, but 19 missed by over 1 eV, and the worst by 3.9 eV. Sorted afterwards, those with a face that is said to be made neutral by a partly filled plane, or with a warning of a field, did no better than predicting no change, and those with a gap of over 6 eV were about 1.2 eV off. The work and the dipole are unchecked. About a fifth of the library was added after this comparison: most of its magnets, ordered alloys and semimetals, every crystal of over 24 atoms, and those with Pr, Nd or a noble gas.", "properties": {"valence offset": {"bar": "missed, with a mean error in a change of 0.92 eV, against a bar of 0.35 and 1.76 for predicting no change", "least_change_taken_as_resolved": "0.95 eV"}, "conduction offset": {"bar": "missed, with a mean error in a change of 0.70 eV, against a bar of 0.35 and 1.42 for predicting no change", "least_change_taken_as_resolved": "0.95 eV"}}}, "known_limit": "Our DFT code often warns that a k-mesh, which is shifted off Γ, lacks the crystal's symmetry. For 107 bulk crystals with that warning, the HSE06 gaps were within 0.1 eV of VASP's. Its effect on the slabs is untested.", "warnings": ["Under this face, InGaP₂'s ordered cell has planes with unlike shares of In and Ga, where a random alloy's are alike. So its bare levels and the values belong to this ordering and ending, and needn't be the alloy's.", "InGaP₂ is a small ordered cell, which stands for a crystal whose mixed atoms are usually disordered. Its gap and band edges may differ from a random one's by a few tenths of an eV.", "Nothing tests how far the two crystals would react in time, or whether this interface could be grown. Other faces, endings or oxygen contents can give very different values."], "caution": "Some of these results are doubtful; see the notes after them.", "substrate": {"formula": "PbS", "space_group": "Fm-3m", "lattice_lengths_A": [5.944, 5.944, 5.944], "face": "(100)", "cells_in_the_ending": 1, "outer_planes_before_relaxing": "PbS, PbS at 3.0 Å", "on_the_relaxed_bare_face": "each element's outermost atom lies at a depth of 0.0 Å for Pb and 0.0 Å for S", "hse06_gap_eV": 0.3, "r2scan_rvv10_gap_without_spin_orbit_coupling_eV": 0.59, "spin_orbit_coupling_included": true, "bare_ionisation_energy_eV": 4.41, "bare_electron_affinity_eV": 4.1}, "film": {"formula": "InGaP2", "space_group": "P-4m2", "lattice_lengths_A": [3.985, 3.985, 5.709], "face": "(100)", "cells_in_the_ending": 1, "outer_planes_before_relaxing": "InP, GaP at 2.0 Å", "on_the_relaxed_bare_face": "each element's outermost atom lies at a depth of 0.0 Å for P, 0.6 Å for In and 2.0 Å for Ga", "note": "The lattice lengths are the unstrained crystal's, and the bare levels the strained film's.", "hse06_gap_eV": 1.78, "r2scan_rvv10_gap_without_spin_orbit_coupling_eV": 1.39, "spin_orbit_coupling_included": true, "bare_ionisation_energy_eV": 5.5, "bare_electron_affinity_eV": 3.72}, "fit": "3 cells of InGaP₂(100) on 4 of PbS(100), with [001] along [001], in 70.7 Å² and 136 atoms; the film is strained by +4.1% and −0.5% in the plane and −1.4% along its normal", "values": {"valence_offset_eV": -0.17, "conduction_offset_eV": 1.31, "work_of_separation_J_per_m2": 0.46, "shortest_distance_across_A": 2.74, "interface_dipole_eV": 0.93, "alignment": "straddling (type I), with the lower conduction edge in PbS and the higher valence edge in PbS"}, "standard_errors": {}, "definitions": {"valence_offset_eV": "The film's valence edge less the substrate's.", "conduction_offset_eV": "The film's conduction edge less the substrate's.", "work_of_separation_J_per_m2": "The energy to part the interface into two relaxed slabs, with the film still strained.", "shortest_distance_across_A": "The shortest distance between an atom of the substrate and one of the film.", "interface_dipole_eV": "How far joining raises the film's levels against the substrate's, from where a common vacuum level puts them."}, "search": ["the learned potential PET-MAD, with D3's dispersion, relaxed 32 placings of 2 pairs of endings, and has a work of separation of 0.43 J/m² for this one", "PbS ends, before relaxing and in one cell of its face, in PbS, PbS at 3.0 Å", "InGaP₂ ends, before relaxing and in one cell of its face, in InP, GaP at 2.0 Å", "InGaP₂'s indices are on its ordered cell's axes, and its (100) is the (110) face of its parent zincblende"], "other_endings": ["in the same DFT with InGaP₂ ending in GaP, InP at 2.0 Å, which ranks 0.08 J/m² behind: valence offset −0.51 eV, conduction offset +0.96 eV, dipole +0.88 eV and work of separation 0.39 J/m², with a bare ionisation energy of 5.80 eV for InGaP₂ and Ga–S nearest across (its joined cell's furthest atom, of S, moved 1.12 Å)"], "bonding": "shortest distance across 2.74 Å (In–S, the film's atom first); contacts within 1.17 times their covalent radii and 0.7 Å of both atoms' shortest: In–S 2.8 per nm² at 2.74–2.77 Å, In–Pb 1.4 per nm² at 3.31 Å", "structure": {"cell_A": [[4.203, 4.203, 0.0], [-8.407, 8.407, 0.0], [0.0, 0.0, 60.48]], "symbols": "Pb S Pb S Pb S Pb S Pb S Pb S Pb S Pb S Pb S Pb S Pb S Pb S Pb S Pb S Pb S Pb S Pb S Pb S Pb S Pb S Pb S Pb S Pb S Pb S Pb S Pb S Pb S Pb S Pb S Pb S Pb S Pb S Ga P In P Ga P In P Ga P In P Ga P In P Ga P In P Ga P In P Ga P In P Ga P In P Ga P In P Ga P In P Ga P In P Ga P In P Ga P In P Ga P In P Ga P In P Ga P In P Ga P In P Ga P In P", "substrate_atoms": 64, "positions_from_the_learned_potential_A": [[-2.1, 6.31, 7.53], [-4.2, 4.21, 7.58], [-4.2, 4.2, 10.35], [-2.1, 6.3, 10.31], [-2.1, 6.3, 13.46], [-4.2, 4.2, 13.46], [0.0, 8.41, 16.43], [-2.1, 6.3, 16.43], [-2.1, 6.3, 19.4], [0.0, 8.41, 19.4], [0.0, 8.41, 22.38], [-2.1, 6.3, 22.38], [-2.13, 6.3, 25.39], [-0.04, 8.4, 25.37], [-4.13, 4.31, 28.19], [-2.18, 6.22, 28.05], [-6.3, 6.31, 7.53], [-4.2, 8.41, 7.58], [-4.2, 8.4, 10.35], [-6.3, 6.3, 10.31], [-6.3, 6.3, 13.46], [-4.2, 8.41, 13.46], [-4.2, 8.41, 16.43], [-6.3, 6.3, 16.43], [-2.1, 10.51, 19.4], [-4.2, 8.41, 19.4], [-4.2, 8.41, 22.38], [-2.1, 10.51, 22.38], [-6.25, 6.35, 25.35], [-4.28, 8.35, 25.34], [-4.18, 8.53, 28.5], [-6.03, 6.45, 28.72], [-6.3, 10.51, 7.53], [0.01, 0.01, 7.58], [-8.4, 8.4, 10.35], [-6.3, 10.51, 10.31], [2.1, 2.1, 13.46], [0.0, 0.0, 13.46], [0.0, 0.0, 16.43], [2.1, 2.1, 16.43], [-6.3, 10.51, 19.4], [0.0, 0.0, 19.4], [0.0, 0.0, 22.38], [-6.3, 10.51, 22.38], [2.11, 2.12, 25.42], [-0.01, 0.02, 25.62], [0.11, 0.2, 28.38], [-6.33, 10.48, 28.16], [-2.1, 2.1, 7.53], [0.01, 4.21, 7.58], [0.0, 4.2, 10.35], [-2.1, 2.1, 10.31], [-2.1, 2.1, 13.46], [0.0, 4.2, 13.46], [-0.0, 4.2, 16.43], [-2.1, 2.1, 16.43], [2.1, 6.3, 19.4], [-0.0, 4.2, 19.4], [-0.0, 4.2, 22.38], [-2.1, 2.1, 22.38], [-2.07, 2.16, 25.35], [-0.03, 4.15, 25.35], [0.06, 4.28, 28.44], [-1.95, 2.35, 28.66], [0.25, 3.06, 52.27], [0.89, 0.91, 52.95], [4.02, 4.03, 50.88], [1.49, 4.3, 50.72], [0.5, 3.31, 48.77], [0.93, 0.95, 48.83], [4.01, 4.03, 46.84], [1.47, 4.3, 46.84], [0.51, 3.32, 44.87], [0.95, 0.96, 44.87], [4.01, 4.03, 42.91], [1.47, 4.3, 42.91], [0.51, 3.32, 40.94], [0.95, 0.96, 40.94], [4.01, 4.03, 38.98], [1.47, 4.3, 38.98], [0.51, 3.32, 37.01], [0.95, 0.96, 37.01], [3.99, 4.0, 35.09], [1.47, 4.3, 35.08], [0.48, 3.3, 33.15], [-7.47, 9.34, 33.09], [-4.66, 12.15, 31.52], [1.34, 4.19, 31.17], [-2.55, 5.87, 52.27], [-1.91, 3.71, 52.95], [1.22, 6.83, 50.88], [-1.31, 7.11, 50.72], [-2.31, 6.11, 48.77], [-1.87, 3.75, 48.83], [1.21, 6.83, 46.84], [-1.33, 7.1, 46.84], [-2.29, 6.13, 44.87], [-1.85, 3.76, 44.87], [1.21, 6.83, 42.91], [-1.33, 7.1, 42.91], [-2.29, 6.13, 40.94], [-1.85, 3.76, 40.94], [1.21, 6.83, 38.98], [-1.33, 7.1, 38.98], [-2.29, 6.13, 37.01], [-1.85, 3.76, 37.01], [1.22, 6.85, 35.02], [-1.32, 7.09, 35.06], [-2.18, 6.21, 33.01], [-1.83, 3.81, 33.03], [1.2, 6.68, 31.24], [-1.26, 7.14, 31.04], [-5.35, 8.67, 52.27], [-4.71, 6.51, 52.95], [-1.59, 9.63, 50.88], [-4.11, 9.91, 50.72], [-5.11, 8.92, 48.77], [-4.67, 6.55, 48.83], [-1.6, 9.63, 46.84], [-4.13, 9.9, 46.84], [-5.09, 8.93, 44.87], [-4.65, 6.57, 44.87], [-1.6, 9.63, 42.91], [-4.13, 9.9, 42.91], [-5.09, 8.93, 40.94], [-4.65, 6.57, 40.94], [-1.6, 9.63, 38.98], [-4.13, 9.9, 38.98], [-5.09, 8.93, 37.01], [-4.65, 6.57, 37.01], [-1.56, 9.63, 35.02], [-4.12, 9.88, 35.08], [-5.1, 8.87, 33.16], [-4.59, 6.57, 33.04], [-1.7, 9.61, 31.23], [-4.2, 9.74, 31.19]], "relaxed_positions_A": [[-2.1, 6.31, 7.53], [-4.2, 4.21, 7.58], [-4.2, 4.2, 10.35], [-2.1, 6.3, 10.31], [-2.1, 6.3, 13.46], [-4.2, 4.2, 13.46], [0.0, 8.41, 16.43], [-2.1, 6.3, 16.43], [-2.1, 6.3, 19.4], [0.0, 8.41, 19.4], [0.0, 8.41, 22.38], [-2.1, 6.3, 22.38], [-2.12, 6.31, 25.38], [-0.04, 8.39, 25.35], [-4.15, 4.29, 28.17], [-2.18, 6.22, 28.06], [-6.3, 6.31, 7.53], [-4.2, 8.41, 7.58], [-4.2, 8.4, 10.35], [-6.3, 6.3, 10.31], [-6.3, 6.3, 13.46], [-4.2, 8.41, 13.46], [-4.2, 8.41, 16.43], [-6.3, 6.3, 16.43], [-2.1, 10.51, 19.4], [-4.2, 8.41, 19.4], [-4.2, 8.41, 22.38], [-2.1, 10.51, 22.38], [-6.25, 6.34, 25.34], [-4.26, 8.38, 25.34], [-4.16, 8.53, 28.48], [-6.06, 6.43, 28.69], [-6.3, 10.51, 7.53], [0.01, 0.01, 7.58], [-8.4, 8.4, 10.35], [-6.3, 10.51, 10.31], [2.1, 2.1, 13.46], [0.0, 0.0, 13.46], [0.0, 0.0, 16.43], [2.1, 2.1, 16.43], [-6.3, 10.51, 19.4], [0.0, 0.0, 19.4], [0.0, 0.0, 22.38], [-6.3, 10.51, 22.38], [2.12, 2.13, 25.43], [-0.02, 0.01, 25.61], [0.13, 0.19, 28.36], [-6.34, 10.47, 28.17], [-2.1, 2.1, 7.53], [0.01, 4.21, 7.58], [0.0, 4.2, 10.35], [-2.1, 2.1, 10.31], [-2.1, 2.1, 13.46], [0.0, 4.2, 13.46], [0.0, 4.2, 16.43], [-2.1, 2.1, 16.43], [2.1, 6.3, 19.4], [0.0, 4.2, 19.4], [0.0, 4.2, 22.38], [-2.1, 2.1, 22.38], [-2.08, 2.17, 25.34], [-0.02, 4.17, 25.36], [0.06, 4.3, 28.44], [-1.97, 2.33, 28.66], [0.26, 3.06, 52.28], [0.9, 0.9, 52.96], [4.03, 4.02, 50.89], [1.5, 4.3, 50.73], [0.5, 3.31, 48.78], [0.94, 0.94, 48.84], [4.02, 4.02, 46.85], [1.48, 4.29, 46.85], [0.52, 3.32, 44.88], [0.96, 0.96, 44.88], [4.02, 4.02, 42.92], [1.48, 4.29, 42.92], [0.52, 3.32, 40.95], [0.96, 0.96, 40.95], [4.02, 4.02, 38.99], [1.48, 4.29, 38.99], [0.52, 3.32, 37.02], [0.96, 0.96, 37.02], [4.0, 4.0, 35.09], [1.48, 4.3, 35.08], [0.49, 3.31, 33.15], [-7.46, 9.34, 33.09], [-4.67, 12.14, 31.55], [1.34, 4.18, 31.16], [-2.54, 5.86, 52.28], [-1.9, 3.7, 52.96], [1.22, 6.82, 50.89], [-1.3, 7.1, 50.73], [-2.3, 6.11, 48.78], [-1.86, 3.74, 48.84], [1.21, 6.82, 46.85], [-1.32, 7.09, 46.85], [-2.28, 6.12, 44.88], [-1.84, 3.76, 44.88], [1.21, 6.82, 42.92], [-1.32, 7.09, 42.92], [-2.28, 6.12, 40.95], [-1.84, 3.76, 40.95], [1.21, 6.82, 38.99], [-1.32, 7.09, 38.99], [-2.28, 6.12, 37.02], [-1.84, 3.76, 37.02], [1.22, 6.86, 35.02], [-1.31, 7.09, 35.07], [-2.17, 6.23, 33.02], [-1.82, 3.82, 33.03], [1.21, 6.68, 31.23], [-1.26, 7.14, 31.03], [-5.35, 8.66, 52.28], [-4.7, 6.5, 52.96], [-1.58, 9.63, 50.89], [-4.11, 9.9, 50.73], [-5.1, 8.91, 48.78], [-4.66, 6.54, 48.84], [-1.59, 9.63, 46.85], [-4.12, 9.89, 46.85], [-5.09, 8.92, 44.88], [-4.64, 6.56, 44.88], [-1.59, 9.63, 42.92], [-4.12, 9.89, 42.92], [-5.09, 8.92, 40.95], [-4.64, 6.56, 40.95], [-1.59, 9.63, 38.99], [-4.12, 9.89, 38.99], [-5.09, 8.92, 37.02], [-4.64, 6.56, 37.02], [-1.55, 9.62, 35.02], [-4.11, 9.88, 35.08], [-5.1, 8.88, 33.16], [-4.58, 6.57, 33.04], [-1.7, 9.61, 31.23], [-4.21, 9.74, 31.18]], "largest_force_eV_per_A": 0.04}, "notes_on_the_results": {"warnings": ["Spin–orbit coupling may close or invert PbS's gap, so its edges may be out by a few tenths of an eV.", "The comparison with measurements had no search of the whole zone, and took every spin–orbit shift from r²SCAN, so it doesn't test how the edges of PbS are found here."]}, "run_times": ["structure search with the learned potential PET-MAD and D3 (136 atoms): 222 s on 16 vCPUs (AMD EPYC).", "r²SCAN+rVV10 potentials and edges of a bulk crystal in our DFT code, 2 runs (2 to 4 atoms): 5 s each on 16 vCPUs (AMD EPYC).", "HSE06 band edges of a bulk crystal in our DFT code, 2 runs (2 to 4 atoms): 8 s each on 16 vCPUs (AMD EPYC).", "r²SCAN+rVV10 relaxation of a slab in our DFT code, 5 runs (64 to 136 atoms): 36 to 365 s each on 16 vCPUs (AMD EPYC).", "r²SCAN+rVV10 single point of a slab in our DFT code, 5 runs (64 to 136 atoms): 26 to 130 s each on 16 vCPUs (AMD EPYC, Intel Xeon).", "HSE06 band edges of PbS, at listed points and over the zone, in our DFT code (2 atoms): 9 s on 16 vCPUs (AMD EPYC).", "HSE06 band edges of PbS over the zone, without and with spin–orbit coupling, each started from r²SCAN, in our DFT code (2 atoms): 54 s on 16 vCPUs (Intel Xeon).", "HSE06 band edges of InGaP₂, at listed points and over the zone, in our DFT code (4 atoms): 10 s on 16 vCPUs (Intel Xeon)."]}